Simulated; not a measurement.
{"series": "Single impacts of H at 5 eV on a rearranged form of amorphous Al₂O₃ with F, along the normal", "what_changes": "the aim", "about": "These values are gathered from the members' own records, and the series may have further members that aren't given here. A pair of members is compared in the methods that have both. The methods disagree on it if two put it in opposite orders, each by more than any stated margin, and it's otherwise too close to tell if one is within that margin. Signs are counted likewise. A percentage is null where the mean size is within the margin. Agreement between methods doesn't show that they're right.", "quantities": [{"quantity": "the share of its energy that the projectile takes away, in %", "methods_and_checks": ["Each value is from one trajectory of a neutral atom into a slab at rest, by Born–Oppenheimer dynamics in VASP in the functional that is named. It hasn't been checked against measurements. The periodic cells are small, which can change what leaves and the damage. Such cells were tested against much larger ones with Ar, on a learned potential. Where either cell lost an atom off its top, both lost as many in about 70%. The counts of broken bonds differed by 28% of their mean. Bonds are judged by distance."], "members": [{"member": "a point 0.1 Å from the highest Al atom", "note": "In r²SCAN: The H is reflected, and keeps 4.28 eV (85.6% of its energy). Nothing else leaves within 94 fs. No bond is left broken or new.", "r²SCAN": 85.6}, {"member": "point 1 of an evenly scattered sequence", "note": "In r²SCAN: The H is reflected, and keeps 3.95 eV (79.1% of its energy). Nothing else leaves within 101 fs. No bond is left broken or new.", "r²SCAN": 79.1}]}, {"quantity": "the projectile's greatest depth beneath the host's highest atom, in Å", "methods_and_checks": ["Each value is from one trajectory of a neutral atom into a slab at rest, by Born–Oppenheimer dynamics in VASP in the functional that is named. It hasn't been checked against measurements."], "members": [{"member": "a point 0.1 Å from the highest Al atom", "r²SCAN": -1.15}, {"member": "point 1 of an evenly scattered sequence", "r²SCAN": 0.76}]}, {"quantity": "the greatest kinetic energy of any of the slab's atoms, in eV", "methods_and_checks": ["Each value is from one trajectory of a neutral atom into a slab at rest, by Born–Oppenheimer dynamics in VASP in the functional that is named. It hasn't been checked against measurements."], "members": [{"member": "a point 0.1 Å from the highest Al atom", "r²SCAN": 0.25}, {"member": "point 1 of an evenly scattered sequence", "r²SCAN": 0.16}]}, {"quantity": "the potential energy at the step with the greatest force on the projectile, in eV", "methods_and_checks": ["Single points in VASP on structures from one r²SCAN trajectory for each member, counted from the slab at rest and the projectile far away. All the methods share those structures, and what an impact leaves is partly chance, so their agreement doesn't make a jump between members a trend. No such energy has been checked against a measurement."], "members": [{"member": "a point 0.1 Å from the highest Al atom", "r²SCAN": 2.35, "r²SCAN+rVV10": 2.32, "PBEsol": 2.21, "RPBE": 2.56, "HSE06": 2.52}, {"member": "point 1 of an evenly scattered sequence", "r²SCAN": 2.6, "r²SCAN+rVV10": 2.52, "PBEsol": 2.04, "RPBE": 2.63}], "agreement": {"margin": 0.2, "all methods": {"on_each_member's_sign": {"agree": 2, "disagree": 0}, "on_each_pair's_order": {"agree": 0, "disagree": 0, "too_close_to_tell": 1}}, "r²SCAN+rVV10 against r²SCAN": {"on_each_member's_sign": {"agree": 2, "disagree": 0}, "on_each_pair's_order": {"agree": 0, "disagree": 0, "too_close_to_tell": 1}, "mean_difference": -0.055, "mean_absolute_difference_as_percent_of_the_mean_size": 2.2, "mean_absolute_difference_in_changes_between_members_as_percent_of_their_mean_size": 20.0}, "PBEsol against r²SCAN": {"on_each_member's_sign": {"agree": 2, "disagree": 0}, "on_each_pair's_order": {"agree": 0, "disagree": 0, "too_close_to_tell": 1}, "mean_difference": -0.35, "mean_absolute_difference_as_percent_of_the_mean_size": 14.1, "mean_absolute_difference_in_changes_between_members_as_percent_of_their_mean_size": 168.0}, "RPBE against r²SCAN": {"on_each_member's_sign": {"agree": 2, "disagree": 0}, "on_each_pair's_order": {"agree": 0, "disagree": 0, "too_close_to_tell": 1}, "mean_difference": 0.12, "mean_absolute_difference_as_percent_of_the_mean_size": 4.8, "mean_absolute_difference_in_changes_between_members_as_percent_of_their_mean_size": 72.0}}}]}